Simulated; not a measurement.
{"material": "Pm-3m ScRh₃(100) on P-4m2 AlInAs₂(001) [zincblende (100)]", "family": "metals on semiconductors and insulators", "design": {"substrate": "AlInAs2", "film": "ScRh3", "fit": 1}, "method": "One abrupt interface between two stoichiometric slabs in vacuum, at 0 K, with the film strained to the substrate. Indices are on the axes of each space group's standard setting. Each crystal was relaxed beforehand in r²SCAN+rVV10 in VASP. The learned potential PET-MAD ranked its faces and endings, and with D3 chose the arrangement, and but for magnetic metals and some other magnets set the film's thinning and inner displacements and each slab's far face, which DFT holds as they are. r²SCAN+rVV10 in our DFT code (PAW, 480 eV, dipole correction) relaxed up to 6 Å on each side of the interface, and the same atoms of each slab alone, for up to three pairs of endings. The values are those of the pair with the highest work of separation less the cost of its two cuts, which is the potential's less what the bare slabs gain in DFT. Band edges are those of the unstrained bulk crystals in HSE06, plus any spin–orbit shift from r²SCAN in VASP, lined up by the atoms' potentials in each slab's middle, and followed to the interface along any field there.", "check_against_measurements": {"summary": "The barriers were compared with published measurements on 249 pairs, whatever face was measured and with a pair's two barriers related by its measured gap, and were 0.45 eV off for electrons and 0.53 for holes (root mean square), with the largest misses on wide gaps. Their differences between two substrates under one metal beat predicting none, though for electrons only narrowly without the gaps of over 5 eV, but those between two metals on one substrate didn't: they were 0.44 eV off against 0.38, though 70% of those measured at 0.2 eV or more had the right sign. The works were compared with those of 62 pairs, mostly from liquid drops on ceramics or glass and then raised by 28% (the median by which the solid metals' calculated surface energies exceed their liquids' measured surface tensions), and were 0.76 J/m² too high on average, most of all on nitrides, SiC and diamond, and their differences were worse than predicting none (1.04 against 0.54 J/m²). The dipole is unchecked. Where two metals' barriers were calculated to differ by 0.65 eV or more, the measured difference was typically a third of that, so a ranking of metals is the calculation's, and may not hold in real contacts. The 25 electron barriers that were calculated at 0.6 eV or less, with 1.5 eV or more for holes, were 0.5 eV too low on average. About a fifth of the library was added after this comparison: most of its magnets, ordered alloys and semimetals, every crystal of over 24 atoms, and those with Pr, Nd or a noble gas. Eleven electron barriers with those metals, seven of them Cr's, were then 0.77 eV off, or 0.43 without Cr on BN, which was 2.2 eV too low. Three more were stopped unfinished.", "properties": {"electron barrier": {"bar": "missed, with an error in a change of substrate of 0.63 eV, against a bar of 0.40 and 1.31 for predicting no change", "least_change_taken_as_resolved": "0.65 eV"}, "hole barrier": {"bar": "missed, with an error in a change of substrate of 0.80 eV, against a bar of 0.40 and 1.71 for predicting no change", "least_change_taken_as_resolved": "0.8 eV"}}, "failed": {"a barrier's change between two metals on one substrate": "an error of 0.44 eV, against a bar of 0.40 and 0.38 for predicting no change", "work of separation": "an error in a change of 1.04 J/m², against a bar of 0.45 and 0.54 for predicting no change"}}, "warnings": ["Under this face, AlInAs₂'s ordered cell has planes with unlike shares of In and Al, where a random alloy's are alike. So its bare levels and the values belong to this ordering and ending, and needn't be the alloy's.", "AlInAs₂ is a small ordered cell, which stands for a crystal whose mixed atoms are usually disordered. Its gap and band edges may differ from a random one's by a few tenths of an eV.", "Nothing tests how far the two crystals would react in time, or whether this interface could be grown. Other faces, endings or oxygen contents can give very different values."], "caution": "Some of these results are doubtful; see the notes after them.", "substrate": {"formula": "AlInAs2", "space_group": "P-4m2", "lattice_lengths_A": [4.14, 4.14, 5.898], "face": "(001)", "cells_in_the_ending": 2, "outer_planes_before_relaxing": "In, As₂ at 1.6 Å, Al₂ at 2.9 Å", "on_the_relaxed_bare_face": "each element's outermost atom lies at a depth of 0.0 Å for In, 0.3 Å for As and 1.7 Å for Al", "hse06_gap_eV": 1.4, "r2scan_rvv10_gap_without_spin_orbit_coupling_eV": 1.22, "spin_orbit_coupling_included": true, "bare_ionisation_energy_eV": 4.91, "bare_electron_affinity_eV": 3.51}, "film": {"formula": "ScRh3", "space_group": "Pm-3m", "lattice_lengths_A": [3.891, 3.891, 3.891], "face": "(100)", "cells_in_the_ending": 1, "outer_planes_before_relaxing": "Rh₂, ScRh at 1.9 Å", "on_the_relaxed_bare_face": "each element's outermost atom lies at a depth of 0.0 Å for Rh and 2.0 Å for Sc", "note": "The lattice lengths are the unstrained crystal's, and the bare levels the strained film's.", "bare_work_function_eV": 5.05}, "fit": "5 cells of ScRh₃(100) on 4 of AlInAs₂(001), with [02-1] along [010], in 68.6 Å² and 124 atoms; the film is strained by −4.8% and −4.8% in the plane and +5.5% along its normal", "values": {"electron_barrier_eV": 0.51, "hole_barrier_eV": 0.89, "work_of_separation_J_per_m2": 2.53, "shortest_distance_across_A": 2.35, "interface_dipole_eV": 1.03}, "standard_errors": {}, "definitions": {"electron_barrier_eV": "The substrate's conduction edge less the Fermi level.", "hole_barrier_eV": "The Fermi level less the substrate's valence edge.", "work_of_separation_J_per_m2": "The energy to part the interface into two relaxed slabs, with the film still strained.", "shortest_distance_across_A": "The shortest distance between an atom of the substrate and one of the film.", "interface_dipole_eV": "How far joining raises the film's levels against the substrate's, from where a common vacuum level puts them."}, "search": ["the learned potential PET-MAD, with D3's dispersion, relaxed 32 placings of 2 pairs of endings, and has a work of separation of 2.69 J/m² for this one", "AlInAs₂(001) is made neutral by a partly filled outer plane, and ends, before relaxing and in 2 cells of its face, in In, As₂ at 1.6 Å, Al₂ at 2.9 Å", "ScRh₃ ends, before relaxing and in one cell of its face, in Rh₂, ScRh at 1.9 Å", "AlInAs₂'s indices are on its ordered cell's axes, and its (001) is the (100) face of its parent zincblende"], "other_endings": ["in the same DFT with ScRh₃ ending in ScRh, Rh₂ at 1.9 Å, which ranks 0.29 J/m² behind: electron barrier 0.57 eV, hole barrier 0.83 eV, dipole +0.34 eV and work of separation 2.21 J/m², with a bare work function of 4.42 eV for ScRh₃ and Rh–As nearest across (its joined cell's furthest atom, of In, moved 1.67 Å; less sure, for a rearranged joined cell)"], "bonding": "shortest distance across 2.35 Å (Rh–As, the film's atom first); contacts within 1.17 times their covalent radii and 0.7 Å of both atoms' shortest: Rh–As 19.0 per nm² at 2.35–2.79 Å, Rh–Al 2.9 per nm² at 2.47–2.54 Å, Rh–In 11.7 per nm² at 2.65–2.93 Å", "structure": {"cell_A": [[0.0, 8.28, 0.0], [-8.28, 0.0, 0.0], [0.0, 0.0, 46.08]], "symbols": "In As As Al Al As As In In As As Al Al As As In In As As Al Al As As In In As As Al Al As As In In As As Al Al As As In In As As Al Al As As In In As As Al Al As As In In As As Al Al As As In Sc Rh Rh Rh Sc Rh Rh Rh Sc Rh Rh Rh Sc Rh Rh Rh Sc Rh Rh Rh Sc Rh Rh Rh Sc Rh Rh Rh Sc Rh Rh Rh Sc Rh Rh Rh Sc Rh Rh Rh Sc Rh Rh Rh Sc Rh Rh Rh Sc Rh Rh Rh Sc Rh Rh Rh Sc Rh Rh Rh", "substrate_atoms": 64, "positions_from_the_learned_potential_A": [[-0.0, 0.01, 6.6], [-8.28, 5.82, 6.8], [-0.0, 2.47, 6.8], [-6.21, 2.07, 8.22], [-6.21, 6.21, 8.23], [-6.19, 4.14, 9.6], [-2.09, 4.14, 9.6], [0.0, 0.0, 11.2], [0.0, 4.14, 11.2], [0.0, 6.21, 12.8], [0.0, 2.07, 12.8], [-6.21, 2.07, 14.14], [-6.21, 6.21, 14.14], [-6.21, 4.14, 15.49], [-2.07, 4.14, 15.49], [0.0, 0.0, 17.09], [0.0, 4.14, 17.09], [0.0, 6.21, 18.69], [0.0, 2.07, 18.69], [-6.21, 2.07, 20.04], [-6.21, 6.21, 20.04], [-6.21, 4.14, 21.39], [-2.07, 4.14, 21.39], [0.0, 0.0, 22.99], [0.0, 4.14, 22.99], [-0.0, 6.17, 24.69], [-0.09, 2.08, 24.59], [-6.24, 1.82, 25.8], [-6.38, 6.06, 26.35], [-5.97, 3.79, 27.23], [-3.19, 4.72, 27.68], [-0.4, 3.96, 27.14], [-4.14, 4.15, 6.6], [-4.14, 1.68, 6.8], [-4.14, 6.61, 6.8], [-2.07, 6.21, 8.22], [-2.07, 2.07, 8.23], [-2.05, 8.28, 9.6], [-6.23, 8.28, 9.6], [-4.14, 4.14, 11.2], [-4.14, 0.0, 11.2], [-4.14, 2.07, 12.8], [-4.14, 6.21, 12.8], [-2.07, 6.21, 14.14], [-2.07, 2.07, 14.14], [-2.07, 0.0, 15.49], [-6.21, 0.0, 15.49], [-4.14, 4.14, 17.09], [-4.14, 0.0, 17.09], [-4.14, 2.07, 18.69], [-4.14, 6.21, 18.69], [-2.07, 6.21, 20.04], [-2.07, 2.07, 20.04], [-2.07, 0.0, 21.39], [-6.21, 0.0, 21.39], [-4.14, 4.14, 22.99], [-4.14, 0.0, 22.99], [-4.09, 2.08, 24.59], [-4.37, 6.24, 24.6], [-2.23, 6.11, 25.79], [-2.16, 2.01, 26.15], [-1.94, 8.11, 27.18], [-7.39, 0.55, 27.77], [-4.63, 8.1, 27.12], [-7.25, 0.46, 39.48], [-4.76, 7.92, 39.42], [-5.59, 1.29, 37.41], [-6.42, 7.09, 37.41], [-7.25, 0.47, 35.36], [-4.77, 7.92, 35.38], [-5.61, 1.3, 33.33], [-6.43, 7.09, 33.34], [-7.25, 0.44, 31.24], [-4.78, 7.96, 31.28], [-5.6, 1.29, 29.26], [-6.42, 6.91, 28.75], [-3.93, 2.12, 39.48], [-1.45, 1.29, 39.42], [-2.28, 2.95, 37.41], [-3.11, 0.46, 37.41], [-3.94, 2.12, 35.36], [-1.46, 1.29, 35.38], [-2.28, 2.95, 33.34], [-3.11, 0.47, 33.34], [-3.9, 2.15, 31.34], [-1.46, 1.28, 31.24], [-2.27, 2.71, 28.59], [-3.14, 0.44, 29.28], [-5.59, 5.43, 39.48], [-3.11, 4.61, 39.42], [-3.94, 6.26, 37.41], [-4.77, 3.78, 37.41], [-5.59, 5.43, 35.36], [-3.11, 4.6, 35.38], [-3.94, 6.26, 33.33], [-4.76, 3.78, 33.33], [-5.58, 5.45, 31.29], [-3.11, 4.61, 31.27], [-3.96, 6.3, 29.3], [-4.71, 3.71, 29.28], [-2.28, 7.09, 39.48], [-8.07, 6.26, 39.42], [-0.63, 7.91, 37.41], [-1.45, 5.43, 37.41], [-2.28, 7.09, 35.36], [-8.08, 6.26, 35.38], [-0.62, 7.92, 33.33], [-1.44, 5.44, 33.35], [-2.29, 7.08, 31.34], [-8.05, 6.26, 31.24], [-0.69, 7.77, 29.21], [-1.44, 5.32, 29.26], [-0.62, 3.78, 39.48], [-6.42, 2.95, 39.42], [-7.25, 4.6, 37.41], [-8.08, 2.12, 37.41], [-0.63, 3.78, 35.36], [-6.42, 2.95, 35.38], [-7.24, 4.6, 33.33], [-8.08, 2.12, 33.32], [-0.67, 3.79, 31.34], [-6.43, 2.95, 31.29], [-7.2, 4.57, 29.27], [-8.14, 2.17, 29.29]], "relaxed_positions_A": [[-0.0, 0.01, 6.6], [-8.28, 5.82, 6.8], [-0.0, 2.47, 6.8], [-6.21, 2.07, 8.22], [-6.21, 6.21, 8.23], [-6.19, 4.14, 9.6], [-2.09, 4.14, 9.6], [0.0, 0.0, 11.2], [0.0, 4.14, 11.2], [0.0, 6.21, 12.8], [0.0, 2.07, 12.8], [-6.21, 2.07, 14.14], [-6.21, 6.21, 14.14], [-6.21, 4.14, 15.49], [-2.07, 4.14, 15.49], [0.0, 0.0, 17.09], [0.0, 4.14, 17.09], [0.0, 6.21, 18.69], [0.0, 2.07, 18.69], [-6.21, 2.07, 20.04], [-6.21, 6.21, 20.04], [-6.21, 4.14, 21.39], [-2.07, 4.14, 21.39], [0.0, 0.0, 22.99], [0.0, 4.14, 22.99], [-0.04, 6.18, 24.73], [0.01, 2.06, 24.58], [-6.2, 1.83, 25.96], [-6.3, 6.1, 26.32], [-5.98, 3.85, 27.36], [-3.17, 4.77, 27.75], [-0.38, 4.03, 27.27], [-4.14, 4.15, 6.6], [-4.14, 1.68, 6.8], [-4.14, 6.61, 6.8], [-2.07, 6.21, 8.22], [-2.07, 2.07, 8.23], [-2.05, 8.28, 9.6], [-6.23, 8.28, 9.6], [-4.14, 4.14, 11.2], [-4.14, 0.0, 11.2], [-4.14, 2.07, 12.8], [-4.14, 6.21, 12.8], [-2.07, 6.21, 14.14], [-2.07, 2.07, 14.14], [-2.07, 0.0, 15.49], [-6.21, 0.0, 15.49], [-4.14, 4.14, 17.09], [-4.14, 0.0, 17.09], [-4.14, 2.07, 18.69], [-4.14, 6.21, 18.69], [-2.07, 6.21, 20.04], [-2.07, 2.07, 20.04], [-2.07, 0.0, 21.39], [-6.21, 0.0, 21.39], [-4.14, 4.14, 22.99], [-4.14, 0.0, 22.99], [-4.12, 2.09, 24.57], [-4.34, 6.22, 24.6], [-2.25, 6.28, 25.92], [-2.08, 2.09, 25.97], [-1.9, 8.34, 27.31], [-7.39, 0.47, 27.92], [-4.6, 8.15, 27.28], [-7.25, 0.41, 39.66], [-4.76, 7.86, 39.61], [-5.59, 1.24, 37.59], [-6.42, 7.03, 37.59], [-7.25, 0.41, 35.54], [-4.77, 7.86, 35.57], [-5.6, 1.25, 33.49], [-6.43, 7.05, 33.49], [-7.27, 0.36, 31.31], [-4.78, 7.92, 31.46], [-5.62, 1.26, 29.4], [-6.38, 6.81, 28.76], [-3.93, 2.06, 39.66], [-1.45, 1.24, 39.61], [-2.28, 2.89, 37.59], [-3.11, 0.41, 37.59], [-3.94, 2.07, 35.54], [-1.46, 1.24, 35.57], [-2.28, 2.89, 33.52], [-3.12, 0.41, 33.51], [-3.88, 2.12, 31.48], [-1.45, 1.22, 31.43], [-2.33, 2.61, 28.38], [-3.14, 0.46, 29.49], [-5.59, 5.38, 39.66], [-3.11, 4.55, 39.61], [-3.94, 6.2, 37.59], [-4.76, 3.72, 37.59], [-5.59, 5.38, 35.54], [-3.11, 4.55, 35.57], [-3.95, 6.21, 33.5], [-4.78, 3.72, 33.51], [-5.57, 5.39, 31.41], [-3.1, 4.57, 31.46], [-3.94, 6.31, 29.45], [-4.65, 3.69, 29.39], [-2.28, 7.03, 39.66], [-8.07, 6.21, 39.61], [-0.63, 7.86, 37.59], [-1.45, 5.38, 37.59], [-2.28, 7.03, 35.54], [-8.08, 6.21, 35.57], [-0.61, 7.87, 33.5], [-1.45, 5.39, 33.52], [-2.29, 7.04, 31.48], [-8.08, 6.18, 31.44], [-0.7, 7.63, 29.33], [-1.47, 5.18, 29.46], [-0.62, 3.72, 39.66], [-6.42, 2.9, 39.61], [-7.25, 4.55, 37.59], [-8.08, 2.07, 37.59], [-0.63, 3.72, 35.54], [-6.42, 2.89, 35.57], [-7.25, 4.55, 33.5], [-8.06, 2.06, 33.49], [-0.66, 3.69, 31.52], [-6.43, 2.87, 31.43], [-7.2, 4.54, 29.46], [-8.23, 2.14, 29.39]], "largest_force_eV_per_A": 0.056}, "notes_on_the_results": {"known_limit": "Against measurements of liquid metals on crystals with a gap, this method's works of separation did worse than predicting no change. They are those of ideal, clean faces, and can be many times the measured ones, above all on diamond, SiC and nitrides. ", "warnings": ["AlInAs₂'s bare levels, and so the dipole, are those of its partly filled plane, and may be far from a real surface's. So may the line-up, where the crystals hardly bond.", "The joined cell has rearranged, moving an atom of In in AlInAs₂ by 1.7 Å, and another search could end elsewhere.", "The crystals have begun to react or mix, and the values include that. These atoms have lost at least half of their shortest bonds to their own crystal, and are bonded to the other: 1 Rh of ScRh₃ (from Rh to As)."]}, "run_times": ["structure search with the learned potential PET-MAD and D3 (124 atoms): 315 s on 16 vCPUs (AMD EPYC).", "r²SCAN+rVV10 potentials and edges of a bulk crystal in our DFT code (4 atoms): 4 s on 16 vCPUs (AMD EPYC).", "HSE06 band edges of a bulk crystal in our DFT code (4 atoms): 7 s on 16 vCPUs (AMD EPYC).", "r²SCAN+rVV10 relaxation of a slab in our DFT code, 5 runs (60 to 124 atoms): 50 to 527 s each on 16 vCPUs (Intel Xeon).", "r²SCAN+rVV10 single point of a slab in our DFT code, 5 runs (60 to 124 atoms): 50 to 796 s each on 16 vCPUs (Intel Xeon)."]}